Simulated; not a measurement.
{"formula": "PtAuF6", "space_group": "P-1", "property": "Bader charges", "method": {"name": "r²SCAN, with Bader's analysis of the density", "program": "our DFT code", "known_error": "In our tests on over 100 crystals, our DFT code's and VASP's mean charges of an element differed by 0.01 e in the median, and by about 0.3 e at most, in perchlorates, where our DFT code's match a calculation with all the electrons."}, "notes": ["A Bader charge is not an oxidation state: in a salt it's usually smaller, and in an alloy it also counts how the atoms share the space.", "Our own script averages the atoms' charges, and gives any maximum of the density on a bond between two like atoms of a non-metal or metalloid to those atoms.", "The values leave out spin–orbit coupling.", "The remaining notes are on the crystal's structure and ground state.", "r²SCAN can choose the wrong magnetic order, or give one to a crystal that really has none."], "caution": "The crystal's structure or ground state is in some doubt; see the notes after the results.", "structure": {"cell": {"a": 5.011, "b": 5.07, "c": 10.28, "alpha": 79.25, "beta": 79.75, "gamma": 61.1}, "sites": [["Pt", "2i", 0.163, 0.3064, 0.2494], ["Au", "1a", 0, 0, 0], ["Au", "1h", 0.5, 0.5, 0.5], ["F", "2i", 0.1183, 0.6509, 0.8711], ["F", "2i", 0.105, 0.9856, 0.358], ["F", "2i", 0.1724, 0.4081, 0.6345], ["F", "2i", 0.2374, 0.6353, 0.1404], ["F", "2i", 0.4581, 0.2441, 0.3679], ["F", "2i", 0.5139, 0.9655, 0.8637]], "relaxed_in": "r²SCAN", "starting_structure": "a guess, made by putting other elements into another crystal's structure, and relaxing or resizing it with learned potentials"}, "values": {"mean_charges_e": {"Pt": 2.04, "Au": 1.29, "F": -0.55}, "mean_basin_volumes_Å3": {"Pt": 12.3, "Au": 18.7, "F": 13.5}}, "ground_state": {"method": "r²SCAN", "program": "our DFT code", "energy_above_hull_meV_per_atom": 0, "magnetic_order": "ferromagnetic", "kind_of_order_is_decided_in_this_method": false}, "notes_on_the_results": {"notes": ["The remaining notes are on the crystal's structure and ground state.", "The magnetic order is undecided, since the lowest states are too close to rank with confidence.", "The gap depends on the order: in r²SCAN and on the same k-points, another state, with opposed spins and no net moment, has a gap that is 0.06 eV wider.", "Without a U, the gap in r²SCAN of a compound with moments on an open d shell can be several times too narrow."]}, "run_times": {"this_property": ["Our DFT code, r²SCAN single point with Bader charges (16 atoms, 192 k-points, spin-polarised): 72 s on 16 vCPUs (AMD EPYC)."]}}